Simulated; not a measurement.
{"series": "On α-AlF₃(01-12) with one added AlF₃ unit, one Al atom takes one NMe₃ after another", "what_changes": "their number", "about": "These values are gathered from the members' own records, and the series may have further members that aren't given here. A pair of members is compared in the methods that have both. The methods disagree on it if two put it in opposite orders, each by more than any stated margin, and it's otherwise too close to tell if one is within that margin. Signs are counted likewise. A percentage is null where the mean size is within the margin. Agreement between methods doesn't show that they're right.", "quantities": [{"quantity": "the energy to take up the last ligand, in eV", "methods_and_checks": ["A model of a step in thermal atomic layer etching. Materials and reagents are varied systematically, so this pair needn't be a known or workable etch. Each value is the energy of its equation's right side less the left, so a large positive one is a very unfavourable step. What isn't in square brackets is a gas. Each gas is the one written molecule, though some would condense or form dimers, as those of Al and Ga do strongly. Plane-wave PAW DFT, with no zero-point terms. Learned potentials proposed the structures, r²SCAN+rVV10 converged them, and any other method is a single point on those. RPBE has no dispersion term, so can put a state that dispersion binds, as it does a large adsorbed molecule, far too high. This sort of step hasn't been checked against measurements on surfaces. With two or more ligands on the atom, one search alone can miss a far lower form. "], "members": [{"member": "1", "note": "[surface] + NMe₃ → [Al with 1 NMe₃]. NMe₃ is trimethylamine. By a learned potential, the surface with 1 NMe₃ on its Al atom is metastable by about 0.5 eV.", "r²SCAN+rVV10": -1.23, "HSE06-D3(BJ)": -1.21, "rev-vdW-DF2": -1.24, "RPBE": -0.79, "ωB97M-V": -1.27}, {"member": "2", "note": "[Al with 1 NMe₃] + NMe₃ → [Al with 2 NMe₃]. With 2 NMe₃, 1 of the surface's own F has gone to a new site, and that state's energy includes this, on which the methods can differ much. NMe₃ is trimethylamine. By a learned potential, the surface with 2 NMe₃ on its Al atom is metastable by about 0.9 eV.", "r²SCAN+rVV10": -1.26, "HSE06-D3(BJ)": -1.04, "rev-vdW-DF2": -1.02, "RPBE": 0.21, "ωB97M-V": -1.29}], "agreement": {"margin": 0.03, "all methods but RPBE": {"on_each_member's_sign": {"agree": 2, "disagree": 0}, "on_each_pair's_order": {"agree": 0, "disagree": 0, "too_close_to_tell": 1}}, "all methods": {"on_each_member's_sign": {"agree": 1, "disagree": 1}, "on_each_pair's_order": {"agree": 0, "disagree": 0, "too_close_to_tell": 1}}, "HSE06-D3(BJ) against r²SCAN+rVV10": {"on_each_member's_sign": {"agree": 2, "disagree": 0}, "on_each_pair's_order": {"agree": 0, "disagree": 0, "too_close_to_tell": 1}, "mean_difference": 0.12, "mean_absolute_difference_as_percent_of_the_mean_size": 9.6, "mean_absolute_difference_in_changes_between_members_as_percent_of_their_mean_size": 666.7}, "rev-vdW-DF2 against r²SCAN+rVV10": {"on_each_member's_sign": {"agree": 2, "disagree": 0}, "on_each_pair's_order": {"agree": 0, "disagree": 0, "too_close_to_tell": 1}, "mean_difference": 0.115, "mean_absolute_difference_as_percent_of_the_mean_size": 10.0, "mean_absolute_difference_in_changes_between_members_as_percent_of_their_mean_size": 833.3}, "ωB97M-V against r²SCAN+rVV10": {"on_each_member's_sign": {"agree": 2, "disagree": 0}, "on_each_pair's_order": {"agree": 0, "disagree": 0, "too_close_to_tell": 1}, "mean_difference": -0.035, "mean_absolute_difference_as_percent_of_the_mean_size": 2.8, "mean_absolute_difference_in_changes_between_members_as_percent_of_their_mean_size": 33.3}, "RPBE against r²SCAN+rVV10": {"on_each_member's_sign": {"agree": 1, "disagree": 1}, "on_each_pair's_order": {"agree": 0, "disagree": 0, "too_close_to_tell": 1}, "mean_difference": 0.955, "mean_absolute_difference_as_percent_of_the_mean_size": 76.7, "mean_absolute_difference_in_changes_between_members_as_percent_of_their_mean_size": 3433.3}}}, {"quantity": "the energy for the atom to leave with its ligands, in eV", "methods_and_checks": ["A model of a step in thermal atomic layer etching. Materials and reagents are varied systematically, so this pair needn't be a known or workable etch. Each value is the energy of its equation's right side less the left, so a large positive one is a very unfavourable step. What isn't in square brackets is a gas. Each gas is the one written molecule, though some would condense or form dimers, as those of Al and Ga do strongly. Plane-wave PAW DFT, with no zero-point terms. Learned potentials proposed the structures, r²SCAN+rVV10 converged them, and any other method is a single point on those. RPBE has no dispersion term, so can put a state that dispersion binds, as it does a large adsorbed molecule, far too high. This sort of step hasn't been checked against measurements on surfaces. With two or more ligands on the atom, one search alone can miss a far lower form. "], "members": [{"member": "1", "note": "[Al with 1 NMe₃] → [vacancy] + AlF₃(NMe₃). By a learned potential, the surface with 1 NMe₃ on its Al atom is metastable by about 0.5 eV.", "r²SCAN+rVV10": 2.62, "HSE06-D3(BJ)": 2.4, "rev-vdW-DF2": 2.19, "RPBE": 1.1, "ωB97M-V": 2.53}, {"member": "2", "note": "[Al with 2 NMe₃] → [vacancy] + AlF₃(NMe₃)₂. With 2 NMe₃, 1 of the surface's own F has gone to a new site, and that state's energy includes this, on which the methods can differ much. By a learned potential, the surface with 2 NMe₃ on its Al atom is metastable by about 0.9 eV.", "r²SCAN+rVV10": 2.79, "HSE06-D3(BJ)": 2.51, "rev-vdW-DF2": 2.31, "RPBE": 0.52, "ωB97M-V": 2.76}], "agreement": {"margin": 0.03, "all methods but RPBE": {"on_each_member's_sign": {"agree": 2, "disagree": 0}, "on_each_pair's_order": {"agree": 1, "disagree": 0}}, "all methods": {"on_each_member's_sign": {"agree": 2, "disagree": 0}, "on_each_pair's_order": {"agree": 0, "disagree": 1}}, "HSE06-D3(BJ) against r²SCAN+rVV10": {"on_each_member's_sign": {"agree": 2, "disagree": 0}, "on_each_pair's_order": {"agree": 1, "disagree": 0}, "mean_difference": -0.25, "mean_absolute_difference_as_percent_of_the_mean_size": 9.2, "mean_absolute_difference_in_changes_between_members_as_percent_of_their_mean_size": 35.3}, "rev-vdW-DF2 against r²SCAN+rVV10": {"on_each_member's_sign": {"agree": 2, "disagree": 0}, "on_each_pair's_order": {"agree": 1, "disagree": 0}, "mean_difference": -0.455, "mean_absolute_difference_as_percent_of_the_mean_size": 16.8, "mean_absolute_difference_in_changes_between_members_as_percent_of_their_mean_size": 29.4}, "ωB97M-V against r²SCAN+rVV10": {"on_each_member's_sign": {"agree": 2, "disagree": 0}, "on_each_pair's_order": {"agree": 1, "disagree": 0}, "mean_difference": -0.06, "mean_absolute_difference_as_percent_of_the_mean_size": 2.2, "mean_absolute_difference_in_changes_between_members_as_percent_of_their_mean_size": 35.3}, "RPBE against r²SCAN+rVV10": {"on_each_member's_sign": {"agree": 2, "disagree": 0}, "on_each_pair's_order": {"agree": 0, "disagree": 1}, "mean_difference": -1.9, "mean_absolute_difference_as_percent_of_the_mean_size": 70.1, "mean_absolute_difference_in_changes_between_members_as_percent_of_their_mean_size": 441.2}}}, {"quantity": "the energy of the whole removal from this site, in eV", "methods_and_checks": ["A model of a step in thermal atomic layer etching. Materials and reagents are varied systematically, so this pair needn't be a known or workable etch. Each value is the energy of its equation's right side less the left, so a large positive one is a very unfavourable step. What isn't in square brackets is a gas. Each gas is the one written molecule, though some would condense or form dimers, as those of Al and Ga do strongly. Plane-wave PAW DFT, with no zero-point terms. Learned potentials proposed the structures, r²SCAN+rVV10 converged them, and any other method is a single point on those. RPBE has no dispersion term, so can put a state that dispersion binds, as it does a large adsorbed molecule, far too high. This sort of step hasn't been checked against measurements on surfaces. With two or more ligands on the atom, one search alone can miss a far lower form. "], "members": [{"member": "1", "note": "[surface] + NMe₃ → [vacancy] + AlF₃(NMe₃).", "r²SCAN+rVV10": 1.39, "HSE06-D3(BJ)": 1.19, "rev-vdW-DF2": 0.95, "RPBE": 0.31, "ωB97M-V": 1.26}, {"member": "2", "note": "[surface] + 2 NMe₃ → [vacancy] + AlF₃(NMe₃)₂.", "r²SCAN+rVV10": 0.3, "HSE06-D3(BJ)": 0.26, "rev-vdW-DF2": 0.04, "RPBE": -0.07, "ωB97M-V": 0.21}], "agreement": {"margin": 0.03, "all methods but RPBE": {"on_each_member's_sign": {"agree": 2, "disagree": 0}, "on_each_pair's_order": {"agree": 1, "disagree": 0}}, "all methods": {"on_each_member's_sign": {"agree": 1, "disagree": 1}, "on_each_pair's_order": {"agree": 1, "disagree": 0}}, "HSE06-D3(BJ) against r²SCAN+rVV10": {"on_each_member's_sign": {"agree": 2, "disagree": 0}, "on_each_pair's_order": {"agree": 1, "disagree": 0}, "mean_difference": -0.12, "mean_absolute_difference_as_percent_of_the_mean_size": 14.2, "mean_absolute_difference_in_changes_between_members_as_percent_of_their_mean_size": 14.7}, "rev-vdW-DF2 against r²SCAN+rVV10": {"on_each_member's_sign": {"agree": 2, "disagree": 0}, "on_each_pair's_order": {"agree": 1, "disagree": 0}, "mean_difference": -0.35, "mean_absolute_difference_as_percent_of_the_mean_size": 41.4, "mean_absolute_difference_in_changes_between_members_as_percent_of_their_mean_size": 16.5}, "ωB97M-V against r²SCAN+rVV10": {"on_each_member's_sign": {"agree": 2, "disagree": 0}, "on_each_pair's_order": {"agree": 1, "disagree": 0}, "mean_difference": -0.11, "mean_absolute_difference_as_percent_of_the_mean_size": 13.0, "mean_absolute_difference_in_changes_between_members_as_percent_of_their_mean_size": 3.7}, "RPBE against r²SCAN+rVV10": {"on_each_member's_sign": {"agree": 1, "disagree": 1}, "on_each_pair's_order": {"agree": 1, "disagree": 0}, "mean_difference": -0.725, "mean_absolute_difference_as_percent_of_the_mean_size": 85.8, "mean_absolute_difference_in_changes_between_members_as_percent_of_their_mean_size": 65.1}}}, {"quantity": "the energy of the whole removal from the bulk crystal, in eV", "methods_and_checks": ["A model of a step in thermal atomic layer etching. Materials and reagents are varied systematically, so this pair needn't be a known or workable etch. Each value is the energy of its equation's right side less the left, so a large positive one is a very unfavourable step. What isn't in square brackets is a gas. Each gas is the one written molecule, though some would condense or form dimers, as those of Al and Ga do strongly. Plane-wave PAW DFT, with no zero-point terms. Learned potentials proposed the structures, r²SCAN+rVV10 converged them, and any other method is a single point on those. RPBE has no dispersion term, so can put a state that dispersion binds, as it does a large adsorbed molecule, far too high. This sort of step hasn't been checked against measurements on surfaces. With two or more ligands on the atom, one search alone can miss a far lower form. "], "members": [{"member": "1", "note": "[Al's share of the crystal] + NMe₃ → AlF₃(NMe₃).", "r²SCAN+rVV10": 1.31, "HSE06-D3(BJ)": 1.13, "rev-vdW-DF2": 0.93, "RPBE": 0.31, "ωB97M-V": 1.19}, {"member": "2", "note": "[Al's share of the crystal] + 2 NMe₃ → AlF₃(NMe₃)₂.", "r²SCAN+rVV10": 0.21, "HSE06-D3(BJ)": 0.2, "rev-vdW-DF2": 0.02, "RPBE": -0.07, "ωB97M-V": 0.14}], "agreement": {"margin": 0.03, "all methods but RPBE": {"on_each_member's_sign": {"agree": 1, "disagree": 0, "too_close_to_tell": 1}, "on_each_pair's_order": {"agree": 1, "disagree": 0}}, "all methods": {"on_each_member's_sign": {"agree": 1, "disagree": 1}, "on_each_pair's_order": {"agree": 1, "disagree": 0}}, "HSE06-D3(BJ) against r²SCAN+rVV10": {"on_each_member's_sign": {"agree": 2, "disagree": 0}, "on_each_pair's_order": {"agree": 1, "disagree": 0}, "mean_difference": -0.095, "mean_absolute_difference_as_percent_of_the_mean_size": 12.5, "mean_absolute_difference_in_changes_between_members_as_percent_of_their_mean_size": 15.5}, "rev-vdW-DF2 against r²SCAN+rVV10": {"on_each_member's_sign": {"agree": 1, "disagree": 0, "too_close_to_tell": 1}, "on_each_pair's_order": {"agree": 1, "disagree": 0}, "mean_difference": -0.285, "mean_absolute_difference_as_percent_of_the_mean_size": 37.5, "mean_absolute_difference_in_changes_between_members_as_percent_of_their_mean_size": 17.3}, "ωB97M-V against r²SCAN+rVV10": {"on_each_member's_sign": {"agree": 2, "disagree": 0}, "on_each_pair's_order": {"agree": 1, "disagree": 0}, "mean_difference": -0.095, "mean_absolute_difference_as_percent_of_the_mean_size": 12.5, "mean_absolute_difference_in_changes_between_members_as_percent_of_their_mean_size": 4.5}, "RPBE against r²SCAN+rVV10": {"on_each_member's_sign": {"agree": 1, "disagree": 1}, "on_each_pair's_order": {"agree": 1, "disagree": 0}, "mean_difference": -0.64, "mean_absolute_difference_as_percent_of_the_mean_size": 84.2, "mean_absolute_difference_in_changes_between_members_as_percent_of_their_mean_size": 65.5}}}]}